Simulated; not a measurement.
{"material": "I4₁/a BaWO₄(001) on Ibam SiS₂(010)", "family": "junctions of semiconductors and insulators", "design": {"substrate": "SiS2", "film": "BaWO4", "fit": 1}, "method": "One abrupt interface between two stoichiometric slabs in vacuum, at 0 K, with the film strained to the substrate. Indices are on the axes of each space group's standard setting. Each crystal was relaxed beforehand in r²SCAN+rVV10 in VASP. The learned potential PET-MAD ranked its faces and endings, and with D3 chose the arrangement, and but for magnetic metals and some other magnets set the film's thinning and inner displacements and each slab's far face, which DFT holds as they are. r²SCAN+rVV10 in our DFT code (PAW, 480 eV, dipole correction) relaxed up to 6 Å on each side of the interface, and the same atoms of each slab alone, for up to three pairs of endings. The values are those of the pair with the highest work of separation less the cost of its two cuts, which is the potential's less what the bare slabs gain in DFT. Band edges are those of the unstrained bulk crystals in HSE06, plus any spin–orbit shift from r²SCAN in VASP, lined up by the atoms' potentials in each slab's middle, and followed to the interface along any field there.", "check_against_measurements": {"summary": "The valence offsets were compared with published measurements on 103 pairs, whatever face was measured, and the conduction offsets on 40, many of them derived from measured gaps. They were 0.91 and 0.93 eV off (root mean square). Half of the valence offsets were within 0.38 eV, but 19 missed by over 1 eV, and the worst by 3.9 eV. Sorted afterwards, those with a face that is said to be made neutral by a partly filled plane, or with a warning of a field, did no better than predicting no change, and those with a gap of over 6 eV were about 1.2 eV off. The work and the dipole are unchecked. About a fifth of the library was added after this comparison: most of its magnets, ordered alloys and semimetals, every crystal of over 24 atoms, and those with Pr, Nd or a noble gas.", "properties": {"valence offset": {"bar": "missed, with a mean error in a change of 0.92 eV, against a bar of 0.35 and 1.76 for predicting no change", "least_change_taken_as_resolved": "0.95 eV"}, "conduction offset": {"bar": "missed, with a mean error in a change of 0.70 eV, against a bar of 0.35 and 1.42 for predicting no change", "least_change_taken_as_resolved": "0.95 eV"}}}, "known_limit": "Our DFT code often warns that a k-mesh, which is shifted off Γ, lacks the crystal's symmetry. For 107 bulk crystals with that warning, the HSE06 gaps were within 0.1 eV of VASP's. Its effect on the slabs is untested.", "warnings": ["Nothing tests how far the two crystals would react in time, or whether this interface could be grown. Other faces, endings or oxygen contents can give very different values."], "substrate": {"formula": "SiS2", "space_group": "Ibam", "lattice_lengths_A": [5.58, 9.494, 5.525], "face": "(010)", "cells_in_the_ending": 1, "outer_planes_before_relaxing": "S₂, Si₂ at 1.1 Å, S₂ at 2.3 Å", "on_the_relaxed_bare_face": "each element's outermost atom lies at a depth of 0.0 Å for S and 1.2 Å for Si", "hse06_gap_eV": 3.88, "r2scan_rvv10_gap_without_spin_orbit_coupling_eV": 3.13, "spin_orbit_coupling_included": false, "bare_ionisation_energy_eV": 6.88, "bare_electron_affinity_eV": 3.01}, "film": {"formula": "BaWO4", "space_group": "I4_1/a", "lattice_lengths_A": [5.609, 5.609, 12.56], "face": "(001)", "cells_in_the_ending": 1, "outer_planes_before_relaxing": "O₂, BaW at 1.0 Å, O₂ at 2.0 Å", "on_the_relaxed_bare_face": "each element's outermost atom lies at a depth of 0.0 Å for O, 0.9 Å for Ba and 1.0 Å for W", "note": "The lattice lengths are the unstrained crystal's, and the bare levels the strained film's.", "hse06_gap_eV": 6.22, "r2scan_rvv10_gap_without_spin_orbit_coupling_eV": 5.19, "spin_orbit_coupling_included": true, "bare_ionisation_energy_eV": 8.03, "bare_electron_affinity_eV": 1.82}, "fit": "1 cell of BaWO₄(001) on 1 of SiS₂(010), with [010] along [001], in 30.8 Å² and 60 atoms; the film is strained by −0.5% and −1.5% in the plane and −0.2% along its normal", "values": {"valence_offset_eV": -0.96, "conduction_offset_eV": 1.38, "work_of_separation_J_per_m2": 0.34, "shortest_distance_across_A": 3.11, "interface_dipole_eV": 0.19, "alignment": "straddling (type I), with the lower conduction edge in SiS₂ and the higher valence edge in SiS₂"}, "standard_errors": {}, "definitions": {"valence_offset_eV": "The film's valence edge less the substrate's.", "conduction_offset_eV": "The film's conduction edge less the substrate's.", "work_of_separation_J_per_m2": "The energy to part the interface into two relaxed slabs, with the film still strained.", "shortest_distance_across_A": "The shortest distance between an atom of the substrate and one of the film.", "interface_dipole_eV": "How far joining raises the film's levels against the substrate's, from where a common vacuum level puts them."}, "search": ["the learned potential PET-MAD, with D3's dispersion, relaxed 32 placings, and has a work of separation of 0.34 J/m² for this one", "SiS₂ ends, before relaxing and in one cell of its face, in S₂, Si₂ at 1.1 Å, S₂ at 2.3 Å", "BaWO₄ ends, before relaxing and in one cell of its face, in O₂, BaW at 1.0 Å, O₂ at 2.0 Å"], "other_endings": [], "bonding": "shortest distance across 3.11 Å (O–S, the film's atom first); contacts within 1.17 times their covalent radii and 0.7 Å of both atoms' shortest: Ba–S 6.5 per nm² at 3.54 Å", "structure": {"cell_A": [[5.525, 0.0, 0.0], [0.0, 5.58, 0.0], [0.0, 0.0, 50.4]], "symbols": "S S Si Si S S S S Si Si S S S S Si Si S S S S Si Si S S O O Ba W O O O O Ba W O O O O Ba W O O O O Ba W O O O O Ba W O O O O Ba W O O", "substrate_atoms": 24, "positions_from_the_learned_potential_A": [[5.52, 3.94, 7.02], [2.76, 1.65, 7.01], [4.14, 2.79, 8.17], [1.38, 2.79, 8.17], [5.52, 1.63, 9.3], [2.76, 3.95, 9.31], [2.76, 1.17, 11.88], [0.0, 4.41, 11.88], [1.38, 5.58, 13.01], [4.14, 5.58, 13.01], [2.76, 4.41, 14.14], [0.0, 1.17, 14.14], [0.0, 3.96, 16.63], [2.76, 1.62, 16.63], [4.14, 2.79, 17.75], [1.38, 2.79, 17.75], [0.0, 1.62, 18.88], [2.76, 3.96, 18.88], [2.71, 1.16, 21.44], [0.01, 4.42, 21.44], [1.36, 0.0, 22.61], [4.12, 5.58, 22.52], [2.77, 4.4, 23.69], [5.47, 1.18, 23.68], [2.12, 4.38, 43.39], [0.56, 1.23, 43.38], [4.1, 2.81, 42.47], [1.34, 0.02, 42.37], [2.65, 0.82, 41.43], [0.04, 4.78, 41.43], [0.09, 2.04, 40.3], [2.6, 3.57, 40.3], [4.11, 0.02, 39.3], [1.34, 2.8, 39.29], [0.55, 4.04, 38.28], [2.13, 1.57, 38.28], [4.9, 1.57, 37.19], [3.32, 4.04, 37.19], [1.34, 0.01, 36.17], [4.11, 2.8, 36.17], [5.34, 3.6, 35.15], [2.88, 2.01, 35.16], [2.87, 4.8, 34.05], [5.34, 0.81, 34.05], [1.34, 2.8, 33.04], [4.1, 0.01, 33.03], [3.32, 1.25, 32.01], [4.9, 4.36, 32.02], [2.14, 4.36, 30.92], [0.55, 1.25, 30.92], [4.11, 2.81, 29.9], [1.35, 0.02, 29.91], [2.6, 0.79, 28.9], [0.09, 4.82, 28.91], [0.07, 1.96, 27.8], [2.63, 3.64, 27.8], [4.11, 0.01, 26.72], [1.35, 2.8, 26.86], [0.53, 3.98, 25.82], [2.16, 1.62, 25.82]], "relaxed_positions_A": [[5.52, 3.94, 7.02], [2.76, 1.65, 7.01], [4.14, 2.79, 8.17], [1.38, 2.79, 8.17], [5.52, 1.63, 9.3], [2.76, 3.95, 9.31], [2.76, 1.17, 11.88], [0.0, 4.41, 11.88], [1.38, 5.58, 13.01], [4.14, 5.58, 13.01], [2.76, 4.41, 14.14], [0.0, 1.17, 14.14], [0.0, 3.96, 16.63], [2.76, 1.62, 16.63], [4.14, 2.79, 17.75], [1.38, 2.79, 17.75], [0.0, 1.62, 18.88], [2.76, 3.96, 18.88], [2.71, 1.16, 21.44], [0.0, 4.42, 21.44], [1.36, 0.0, 22.61], [4.12, 5.58, 22.53], [2.77, 4.39, 23.68], [5.47, 1.19, 23.68], [2.12, 4.38, 43.36], [0.57, 1.23, 43.36], [4.1, 2.8, 42.45], [1.34, 0.01, 42.35], [2.65, 0.82, 41.41], [0.04, 4.78, 41.41], [0.09, 2.04, 40.28], [2.6, 3.57, 40.28], [4.11, 0.01, 39.28], [1.34, 2.8, 39.27], [0.55, 4.04, 38.26], [2.13, 1.56, 38.26], [4.9, 1.57, 37.17], [3.32, 4.04, 37.17], [1.34, 0.01, 36.15], [4.11, 2.8, 36.15], [5.34, 3.6, 35.13], [2.88, 2.01, 35.14], [2.87, 4.8, 34.03], [5.34, 0.81, 34.02], [1.34, 2.8, 33.01], [4.11, 0.01, 33.01], [3.32, 1.25, 31.99], [4.9, 4.35, 31.99], [2.14, 4.36, 30.9], [0.56, 1.25, 30.9], [4.11, 2.8, 29.9], [1.35, 0.01, 29.89], [2.6, 0.79, 28.88], [0.1, 4.81, 28.88], [0.07, 1.97, 27.79], [2.63, 3.64, 27.79], [4.11, 0.01, 26.73], [1.35, 2.8, 26.84], [0.53, 3.98, 25.81], [2.16, 1.62, 25.81]], "largest_force_eV_per_A": 0.073}, "run_times": ["structure search with the learned potential PET-MAD and D3 (60 atoms): 136 s on 16 vCPUs (Intel Xeon).", "r²SCAN+rVV10 potentials and edges of a bulk crystal in our DFT code, 2 runs (6 to 12 atoms): 4 to 6 s each on 16 vCPUs (AMD EPYC).", "HSE06 band edges of a bulk crystal in our DFT code, 2 runs (6 to 12 atoms): 7 to 25 s each on 16 vCPUs (AMD EPYC, Intel Xeon).", "r²SCAN+rVV10 relaxation of a slab in our DFT code, 3 runs (24 to 60 atoms): 23 to 96 s each on 16 vCPUs (AMD EPYC, Intel Xeon).", "r²SCAN+rVV10 single point of a slab in our DFT code, 3 runs (24 to 60 atoms): 7 to 62 s each on 16 vCPUs (AMD EPYC, Intel Xeon)."]}